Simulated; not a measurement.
{"formula": "Zr5Ge3O", "space_group": "P6_3/mcm", "property": "orbital make-up of the electronic states", "method": {"name": "r²SCAN, with Löwdin's projections of the states", "program": "our DFT code", "known_error": "In our tests on 61 crystals, our DFT code and VASP agreed within 0.05 eV on a centre and 1 point on a share nine times in ten, but another choice of orbitals often changes a share by 10 to 60% of itself, and typically moves a centre by 0.1 eV, or by 0.3 for an early metal's d and 0.7 for a metal's p."}, "notes": ["Our DFT code projects the states on free atoms' orbitals, made orthogonal by Löwdin's method, and our own script averages over energy, so counts and shares are approximate.", "A shell's centre is the mean energy of the middle 80% of its filled states, over all its element's atoms, and its marks are the means around their 10% and 90% points. Its count includes its share of the bonds, so a formally empty shell has one too.", "What a shell has below the lowest energy that is counted, as in the 2s bands of N, O and F, is left out, so its count can be short.", "Energies are from the Fermi level, and states are counted down to −12 eV, or −17 for Ge 4s. A shell may have gaps between its marks, so its centre is a mean and needn't be a level. Weight in a distant band can pull a mark far out, and the centre too.", "Densities of states are of both spins, and are converged to about 5%, except beside narrow peaks and in dips. Those at the Fermi level are averaged over about 0.1 eV, so beside a steep edge they take in its tail.", "The rest of the states lies in shells that aren't named, such as most elements' outer s, or in no orbital, as between the atoms. Most metals' empty p shells aren't projected on, so their neighbours' counts and shares take in part of that weight."], "values": {"filled_shells": {"Zr 4d": {"electrons_per_atom": 3.0, "centre_eV": -2.42, "lower_mark_eV": -6.9, "upper_mark_eV": -0.5}, "Ge 4s": {"electrons_per_atom": 1.3, "centre_eV": -9.19, "lower_mark_eV": -10.1, "upper_mark_eV": -6.7}, "Ge 4p": {"electrons_per_atom": 3.0, "centre_eV": -3.05, "lower_mark_eV": -4.8, "upper_mark_eV": -1.6}, "O 2p": {"electrons_per_atom": 4.9, "centre_eV": -6.47, "lower_mark_eV": -7.2, "upper_mark_eV": -4.6}}, "states_at_the_fermi_level_per_eV_per_atom": 0.46, "mean_states_per_eV_per_atom_in_ranges_from_the_fermi_level": {"−1.5 to 0 eV": 0.45, "−0.3 to 0 eV": 0.29, "0 to 0.3 eV": 0.48, "0 to 1.5 eV": 0.45}, "shares_at_the_fermi_level_percent": {"Zr 4d": 86, "Ge 4p": 7, "O 2p": 2, "the rest": 4}, "states_at_the_fermi_level_per_eV_per_atom_of_its_element": {"Zr 4d": 0.71, "Ge 4s": 0.006, "Ge 4p": 0.1, "O 2p": 0.095}}, "structure": {"cell": {"a": 8.005, "c": 5.614}, "sites": [["Zr", "4d", "1/3", "2/3", 0], ["Zr", "6g", 0.2414, 0, 0.25], ["Ge", "6g", 0.6002, 0, 0.25], ["O", "2b", 0, 0, 0]], "relaxed_in": "r²SCAN", "starting_structure": "a guess, made by putting other elements into a known structure and scaling its cell"}, "ground_state": {"method": "r²SCAN", "program": "our DFT code", "energy_above_hull_meV_per_atom": 0, "magnetic_order": "none"}, "notes_on_the_results": {"notes": ["Within 1.5 eV of the Fermi level the density of states, per eV and atom and averaged over about 0.1 eV, is highest (0.69) at the upper end of that range. Within 1.5 eV of the Fermi level it is lowest (0.25) at −0.20 eV."]}, "run_times": {"this_property": ["Our DFT code, r²SCAN single point with density of states (18 atoms, 175 k-points, 1,200-point k-mesh for the density of states): 31 s on 16 vCPUs (AMD EPYC)."]}}